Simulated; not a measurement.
{"formula": "Cr2SbS2", "space_group": "P2_1/m", "property": "magnetic ordering temperature, exchange couplings and magnons", "method": {"name": "r²SCAN linear response, with a classical Monte Carlo", "program": "The DFT code and UppASD 6.0.2"}, "notes": ["These values belong to the calculated collinear order, which may well not be the real one, and another order would have others.", "The spins are turned slightly, with all the electrons free to relax, and the energy is mapped on E = −Σ J e·e over pairs of unit vectors, so a positive J favours parallel spins.", "The Curie–Weiss temperature is much rougher than an ordering temperature, and can have the wrong sign where couplings compete.", "A coupling's neighbours are the number of such pairs that an atom of its first site has, on average.", "An element's sites are numbered as they come in the structure.", "The values leave out spin–orbit coupling.", "The remaining notes are on the crystal's structure and ground state.", "r²SCAN can give a metal moments that are too large, or that the real one lacks, and can choose the wrong order.", "r²SCAN's large moments on Cr made several metals' volumes over 5% too large in our tests."], "caution": "Some of these results are doubtful; see the notes after them.", "values": {"neel_temperature_K": 209, "mean_field_temperature_K": 543, "curie_weiss_temperature_K": -330, "model_keeps_the_order": true, "magnon_bandwidth_meV": 94, "fastest_magnon_speed_km_per_s": 23, "mean_spins_with_what_they_induce_μB": {"Cr1": 2.72, "Cr2": 2.66}, "chief_couplings": [{"pair": "Cr2–Cr2", "distance_Å": 3.02, "neighbours": 2, "spins": "opposed", "J_meV": -74.9}, {"pair": "Cr2–Cr2", "distance_Å": 3.55, "neighbours": 2, "spins": "parallel", "J_meV": -14.0}, {"pair": "Cr2–Cr2", "distance_Å": 4.6, "neighbours": 2, "spins": "opposed", "J_meV": -5.2}, {"pair": "Cr1–Cr1", "distance_Å": 3.17, "neighbours": 2, "spins": "opposed", "J_meV": -29.2}, {"pair": "Cr1–Cr1", "distance_Å": 3.55, "neighbours": 2, "spins": "parallel", "J_meV": 0.17}, {"pair": "Cr1–Cr1", "distance_Å": 7.09, "neighbours": 2, "spins": "parallel", "J_meV": 10.0}, {"pair": "Cr1–Cr2", "distance_Å": 3.28, "neighbours": 1, "spins": "parallel", "J_meV": 8.5}, {"pair": "Cr1–Cr2", "distance_Å": 4.28, "neighbours": 2, "spins": "opposed", "J_meV": 4.3}]}, "structure": {"cell": {"a": 6.621, "b": 3.546, "c": 8.818, "beta": 106.58}, "sites": [["Cr", "2e", 0.1385, 0.25, 0.1402], ["Cr", "2e", 0.3287, 0.25, 0.5263], ["Sb", "2e", 0.9879, 0.25, 0.6446], ["S", "2e", 0.489, 0.25, 0.3228], ["S", "2e", 0.7804, 0.25, 0.0012]], "relaxed_in": "r²SCAN", "starting_structure": "a guess, made by putting other elements into another crystal's structure, and relaxing or resizing it with learned potentials"}, "ground_state": {"method": "r²SCAN", "program": "dft", "energy_above_hull_meV_per_atom": 108, "magnetic_order": "antiferromagnetic"}, "notes_on_the_results": {"notes": ["In this calculation it is a metal.", "All of one atom's couplings add up to: Cr1 +86.7, Cr2 +146 meV. In such a sum each counts as positive where it favours this order. The model fades them out between 12 and 24 Å, and each sum is of the faded ones, though the chief couplings are given whole. In the model, parallel spins lie 102 meV per spin above this order, with the structure held.", "In the model this order is stable against every small turn, so no spiral, canting or other order lies lower.", "Couplings that oppose this order cancel 44% of those that favour it. The Monte Carlo's figure is sensitive to errors in that share.", "The magnons are from linear spin-wave theory without anisotropy. The higher magnons would be broadened by the electrons' spin flips.", "The response is on a k-mesh of 432 points, with a smearing of 0.1 eV.", "A metal's distant couplings converge slowly. In our test on 142 metals of up to 16 atoms, by the force theorem, a k-mesh 1.5 times as fine, with the couplings faded out by 36 Å, changed the mean-field temperature by a median 1%. It changed those stiffnesses and magnon speeds that we would give as values by a median 3%, and one in ten by over 14%, and it reversed the order's stability against small turns in 9 of the metals."]}, "run_times": {"this_property": ["r²SCAN single point (10 atoms, 84 k-points, spin-polarised, light settings): 20 s on 4 vCPUs (Intel Xeon).", "r²SCAN single point with exchange couplings (10 atoms, 432 k-points, spin-polarised): 13 min on 16 vCPUs (Intel Xeon).", "UppASD, classical Heisenberg Monte Carlo temperature scan with the model's ground state and spin waves (4 spins and 2,324 couplings per cell, supercells of some thousands of spins): 4.5 min on 4 vCPUs (AMD EPYC).", "Together these used 3.8 vCPU-hours."]}}